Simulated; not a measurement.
{"material": "Pbam PbZrO₃(001) on Pnma SrSnO₃(010)", "family": "junctions of semiconductors and insulators", "design": {"substrate": "SrSnO3", "film": "PbZrO3", "fit": 1}, "method": "One abrupt interface between two stoichiometric slabs in vacuum, at 0 K, with the film strained to the substrate. Indices are on the axes of each space group's standard setting. Each crystal was relaxed beforehand in r²SCAN+rVV10 in VASP. The learned potential PET-MAD ranked its faces and endings, and with D3 chose the arrangement, and but for magnetic metals and some other magnets set the film's thinning and inner displacements and each slab's far face, which DFT holds as they are. r²SCAN+rVV10 in our DFT code (PAW, 480 eV, dipole correction) relaxed up to 6 Å on each side of the interface, and the same atoms of each slab alone, for up to three pairs of endings. The values are those of the pair with the highest work of separation less the cost of its two cuts, which is the potential's less what the bare slabs gain in DFT. Band edges are those of the unstrained bulk crystals in HSE06, plus any spin–orbit shift from r²SCAN in VASP, lined up by the atoms' potentials in each slab's middle, and followed to the interface along any field there.", "check_against_measurements": {"summary": "The valence offsets were compared with published measurements on 103 pairs, whatever face was measured, and the conduction offsets on 40, many of them derived from measured gaps. They were 0.91 and 0.93 eV off (root mean square). Half of the valence offsets were within 0.38 eV, but 19 missed by over 1 eV, and the worst by 3.9 eV. Sorted afterwards, those with a face that is said to be made neutral by a partly filled plane, or with a warning of a field, did no better than predicting no change, and those with a gap of over 6 eV were about 1.2 eV off. The work and the dipole are unchecked. About a fifth of the library was added after this comparison: most of its magnets, ordered alloys and semimetals, every crystal of over 24 atoms, and those with Pr, Nd or a noble gas.", "properties": {"valence offset": {"bar": "missed, with a mean error in a change of 0.92 eV, against a bar of 0.35 and 1.76 for predicting no change", "least_change_taken_as_resolved": "0.95 eV"}, "conduction offset": {"bar": "missed, with a mean error in a change of 0.70 eV, against a bar of 0.35 and 1.42 for predicting no change", "least_change_taken_as_resolved": "0.95 eV"}}}, "warnings": ["Only those faces of PbZrO₃ that have small cells were tried, so it may have one of lower energy.", "Nothing tests how far the two crystals would react in time, or whether this interface could be grown. Other faces, endings or oxygen contents can give very different values."], "substrate": {"formula": "SrSnO3", "space_group": "Pnma", "lattice_lengths_A": [5.719, 8.081, 5.718], "face": "(010)", "cells_in_the_ending": 1, "outer_planes_before_relaxing": "Sr₂O₂, Sn₂O₂ at 1.9 Å, O₂ at 2.3 Å", "on_the_relaxed_bare_face": "each element's outermost atom lies at a depth of 0.0 Å for O, 0.2 Å for Sr and 2.0 Å for Sn", "hse06_gap_eV": 3.57, "r2scan_rvv10_gap_without_spin_orbit_coupling_eV": 2.65, "spin_orbit_coupling_included": true, "bare_ionisation_energy_eV": 5.35, "bare_electron_affinity_eV": 1.78}, "film": {"formula": "PbZrO3", "space_group": "Pbam", "lattice_lengths_A": [5.88, 11.804, 8.193], "face": "(001)", "cells_in_the_ending": 1, "outer_planes_before_relaxing": "O₄, Zr₄O₄ at 0.5 Å, Pb₄O₄ at 2.4 Å", "on_the_relaxed_bare_face": "each element's outermost atom lies at a depth of 0.0 Å for O, 0.7 Å for Zr and 2.5 Å for Pb", "note": "The lattice lengths are the unstrained crystal's, and the bare levels the strained film's.", "hse06_gap_eV": 3.53, "r2scan_rvv10_gap_without_spin_orbit_coupling_eV": 3.12, "spin_orbit_coupling_included": true, "bare_ionisation_energy_eV": 6.08, "bare_electron_affinity_eV": 2.55}, "fit": "1 cell of PbZrO₃(001) on 2 of SrSnO₃(010), with [100] along [001], in 65.4 Å² and 220 atoms; the film is strained by −2.8% and −3.1% in the plane and +2.5% along its normal", "values": {"valence_offset_eV": 1.03, "conduction_offset_eV": 0.99, "work_of_separation_J_per_m2": 2.72, "shortest_distance_across_A": 2.09, "interface_dipole_eV": 1.76, "alignment": "staggered (type II), with the lower conduction edge in SrSnO₃ and the higher valence edge in PbZrO₃"}, "standard_errors": {"valence_offset_eV": 0.01, "conduction_offset_eV": 0.01, "interface_dipole_eV": 0.02}, "definitions": {"valence_offset_eV": "The film's valence edge less the substrate's.", "conduction_offset_eV": "The film's conduction edge less the substrate's.", "work_of_separation_J_per_m2": "The energy to part the interface into two relaxed slabs, with the film still strained.", "shortest_distance_across_A": "The shortest distance between an atom of the substrate and one of the film.", "interface_dipole_eV": "How far joining raises the film's levels against the substrate's, from where a common vacuum level puts them.", "standard_errors": "Rough allowances for tied endings, a field in a slab, charge in r²SCAN's bands or a semimetal's gap on the k-mesh. They aren't statistical, and leave out the method's own error."}, "search": ["the learned potential PET-MAD, with D3's dispersion, relaxed 64 placings of 6 pairs of endings, and has a work of separation of 2.83 J/m² for this one", "SrSnO₃ ends, before relaxing and in one cell of its face, in Sr₂O₂, Sn₂O₂ at 1.9 Å, O₂ at 2.3 Å", "PbZrO₃ ends, before relaxing and in one cell of its face, in O₄, Zr₄O₄ at 0.5 Å, Pb₄O₄ at 2.4 Å"], "other_endings": ["in the same DFT with PbZrO₃ ending in Zr₄O₄, O₄ at 0.5 Å, Pb₄O₄ at 2.3 Å, which ranks 0.02 J/m² behind: valence offset +1.04 eV, conduction offset +1.00 eV, dipole +1.73 eV and work of separation 2.72 J/m², with a bare ionisation energy of 6.04 eV for PbZrO₃ and Zr–O nearest across (its joined cell's furthest atom, of O, moved 0.73 Å)", "in the same DFT with SrSnO₃ ending in Sn₂O₂, O₂ at 0.6 Å, Sr₂O₂ at 2.3 Å and PbZrO₃ ending in Zr₄O₄, O₄ at 0.5 Å, Pb₄O₄ at 2.3 Å, which ranks 0.44 J/m² behind: valence offset +0.77 eV, conduction offset +0.73 eV, dipole −0.31 eV and work of separation 2.29 J/m², with a bare ionisation energy of 7.12 eV for SrSnO₃, a bare ionisation energy of 6.04 eV for PbZrO₃ and O–Sn nearest across (its joined cell's furthest atom, of O, moved 0.88 Å)", "another pair of endings ties with the first, in this ranking or in the potential's alone, so its values could have come first"], "bonding": "shortest distance across 2.09 Å (Zr–O, the film's atom first); contacts within 1.17 times their covalent radii and 0.7 Å of both atoms' shortest: Zr–O 6.1 per nm² at 2.09–2.11 Å, O–Sr 13.8 per nm² at 2.46–2.94 Å", "structure": {"cell_A": [[5.718, 0.0, 0.0], [0.0, 11.438, 0.0], [0.0, 0.0, 57.6]], "symbols": "O O Sn Sn O O Sr Sr O O O O Sn Sn O O Sr Sr O O O O Sn Sn O O Sr Sr O O O O Sn Sn O O Sr Sr O O O O Sn Sn O O Sr Sr O O O O Sn Sn O O Sr Sr O O O O Sn Sn O O Sr Sr O O O O Sn Sn O O Sr Sr O O O O Sn Sn O O Sr Sr O O O O Sn Sn O O Sr Sr O O Pb Pb Pb Pb O O O O O O O O Zr Zr Zr Zr O O O O Pb Pb Pb Pb O O O O O O O O Zr Zr Zr Zr O O O O Pb Pb Pb Pb O O O O O O O O Zr Zr Zr Zr O O O O Pb Pb Pb Pb O O O O O O O O Zr Zr Zr Zr O O O O Pb Pb Pb Pb O O O O O O O O Zr Zr Zr Zr O O O O Pb Pb Pb Pb O O O O O O O O Zr Zr Zr Zr O O O O", "substrate_atoms": 100, "positions_from_the_learned_potential_A": [[1.21, 1.62, 6.86], [1.65, 4.48, 6.87], [0.05, 11.41, 7.11], [2.81, 2.83, 7.11], [4.41, 4.16, 7.31], [4.17, 1.3, 7.31], [2.9, 5.59, 9.04], [5.68, 2.73, 9.04], [2.5, 2.91, 9.11], [0.36, 0.06, 9.11], [4.09, 1.23, 10.83], [4.48, 4.09, 10.83], [2.86, 2.86, 11.12], [5.72, 0.0, 11.12], [1.62, 4.47, 11.4], [1.24, 1.62, 11.4], [2.83, 0.15, 13.14], [0.03, 3.01, 13.14], [3.24, 2.79, 13.14], [5.34, 5.65, 13.14], [1.24, 1.62, 14.87], [1.62, 4.47, 14.87], [0.0, 0.0, 15.16], [2.86, 2.86, 15.16], [4.48, 4.1, 15.44], [4.1, 1.24, 15.44], [2.89, 5.57, 17.18], [5.69, 2.71, 17.18], [2.48, 2.93, 17.18], [0.38, 0.07, 17.18], [4.1, 1.24, 18.91], [4.48, 4.1, 18.91], [2.86, 2.86, 19.2], [0.0, 0.0, 19.2], [1.62, 4.47, 19.48], [1.24, 1.62, 19.48], [2.83, 0.14, 21.2], [0.03, 3.01, 21.19], [3.23, 2.82, 21.22], [5.35, 5.62, 21.22], [1.23, 1.64, 22.98], [1.63, 4.51, 23.08], [5.71, 0.01, 23.23], [2.87, 2.87, 23.22], [4.49, 4.11, 23.53], [4.1, 1.24, 23.45], [2.82, 5.69, 25.2], [0.01, 2.76, 25.21], [2.63, 2.76, 25.26], [0.27, 0.09, 25.27], [1.21, 7.34, 6.86], [1.65, 10.2, 6.87], [0.05, 5.7, 7.11], [2.81, 8.55, 7.11], [4.41, 9.88, 7.31], [4.17, 7.02, 7.31], [2.9, 11.3, 9.04], [5.68, 8.45, 9.04], [2.5, 8.63, 9.11], [0.36, 5.78, 9.11], [4.09, 6.95, 10.83], [4.48, 9.81, 10.83], [2.86, 8.58, 11.12], [5.72, 5.72, 11.12], [1.62, 10.19, 11.4], [1.24, 7.33, 11.4], [2.83, 5.87, 13.14], [0.03, 8.73, 13.14], [3.24, 8.51, 13.14], [5.34, 11.37, 13.14], [1.24, 7.33, 14.87], [1.62, 10.19, 14.87], [0.0, 5.72, 15.16], [2.86, 8.58, 15.16], [4.48, 9.82, 15.44], [4.1, 6.96, 15.44], [2.89, 11.29, 17.18], [5.69, 8.43, 17.18], [2.48, 8.65, 17.18], [0.38, 5.79, 17.18], [4.1, 6.96, 18.91], [4.48, 9.82, 18.91], [2.86, 8.58, 19.2], [0.0, 5.72, 19.2], [1.62, 10.19, 19.48], [1.24, 7.33, 19.48], [2.83, 5.87, 21.2], [0.02, 8.73, 21.19], [3.23, 8.54, 21.22], [5.35, 11.34, 21.22], [1.22, 7.36, 22.98], [1.64, 10.22, 23.07], [5.7, 5.74, 23.23], [2.87, 8.58, 23.23], [4.47, 9.83, 23.53], [4.07, 6.95, 23.45], [2.83, 11.43, 25.19], [5.72, 8.53, 25.24], [2.61, 8.45, 25.27], [0.25, 5.86, 25.28], [5.43, 8.33, 50.39], [3.48, 0.05, 50.74], [2.57, 5.9, 50.39], [0.62, 2.74, 50.74], [5.57, 0.71, 50.22], [3.08, 8.08, 50.38], [2.71, 2.08, 50.22], [0.22, 6.15, 50.38], [3.93, 10.35, 48.79], [1.08, 3.88, 48.79], [3.97, 4.52, 48.53], [1.1, 9.7, 48.53], [2.87, 2.8, 48.25], [5.68, 5.62, 48.38], [2.82, 8.6, 48.38], [0.01, 11.42, 48.25], [4.29, 1.48, 47.71], [4.73, 7.51, 48.26], [1.87, 6.72, 48.26], [1.44, 1.3, 47.71], [5.62, 8.49, 46.22], [3.02, 11.42, 46.21], [2.76, 5.74, 46.22], [0.16, 2.81, 46.21], [5.45, 10.93, 46.19], [3.13, 8.78, 46.28], [2.59, 3.29, 46.19], [0.28, 5.45, 46.28], [4.53, 7.28, 44.4], [4.1, 1.23, 44.4], [1.24, 1.56, 44.41], [1.67, 6.94, 44.4], [0.01, 5.69, 44.12], [2.89, 2.82, 44.12], [0.03, 11.41, 44.12], [2.87, 8.54, 44.12], [4.31, 4.26, 43.96], [1.44, 9.96, 43.95], [4.3, 9.98, 43.68], [1.45, 4.25, 43.68], [5.55, 8.59, 42.03], [3.07, 11.36, 42.03], [2.69, 5.64, 42.03], [0.21, 2.86, 42.02], [5.64, 0.33, 42.03], [2.97, 8.17, 42.03], [2.78, 2.46, 42.03], [0.12, 6.05, 42.03], [4.3, 9.98, 40.38], [1.45, 4.25, 40.38], [4.31, 4.25, 40.11], [1.44, 9.96, 40.1], [2.89, 2.82, 39.93], [0.01, 5.69, 39.94], [2.87, 8.54, 39.94], [0.03, 11.41, 39.93], [4.09, 1.22, 39.65], [4.53, 7.28, 39.65], [1.67, 6.94, 39.66], [1.23, 1.56, 39.66], [5.59, 8.52, 37.83], [3.03, 11.42, 37.83], [2.73, 5.71, 37.83], [0.18, 2.8, 37.83], [5.46, 11.04, 37.83], [3.16, 8.9, 37.83], [2.6, 3.18, 37.83], [0.3, 5.32, 37.83], [4.53, 7.28, 36.01], [4.1, 1.23, 36.01], [1.24, 1.56, 36.01], [1.67, 6.94, 36.01], [0.01, 5.69, 35.72], [2.89, 2.82, 35.72], [0.03, 11.41, 35.72], [2.87, 8.54, 35.72], [4.31, 4.26, 35.56], [1.44, 9.96, 35.55], [4.3, 9.98, 35.28], [1.45, 4.25, 35.28], [5.55, 8.59, 33.63], [3.07, 11.36, 33.63], [2.69, 5.64, 33.63], [0.21, 2.86, 33.63], [5.64, 0.33, 33.63], [2.97, 8.17, 33.63], [2.78, 2.46, 33.63], [0.12, 6.05, 33.63], [4.3, 9.98, 31.98], [1.45, 4.25, 31.98], [4.33, 4.22, 31.71], [1.46, 10.0, 31.62], [2.88, 2.81, 31.53], [0.0, 5.7, 31.54], [2.87, 8.52, 31.55], [0.01, 11.44, 31.53], [4.03, 1.18, 31.32], [4.52, 7.28, 31.33], [1.67, 6.93, 31.28], [1.2, 1.59, 31.28], [5.62, 8.59, 29.37], [2.97, 11.34, 29.45], [2.75, 5.69, 29.42], [0.18, 2.9, 29.32], [5.43, 11.1, 29.43], [3.14, 8.84, 29.43], [2.65, 3.15, 29.43], [0.23, 5.37, 29.44], [4.63, 7.44, 27.37], [4.54, 1.67, 27.28], [1.71, 1.1, 27.54], [1.8, 6.77, 27.51], [0.01, 5.67, 27.32], [2.85, 2.84, 27.31], [0.0, 11.39, 27.32], [2.85, 8.57, 27.32], [3.98, 4.57, 27.15], [1.09, 9.63, 27.35], [4.0, 10.26, 27.03], [1.04, 3.89, 27.23]], "relaxed_positions_A": [[1.21, 1.62, 6.86], [1.65, 4.48, 6.87], [0.05, 11.41, 7.11], [2.81, 2.83, 7.11], [4.41, 4.16, 7.31], [4.17, 1.3, 7.31], [2.9, 5.59, 9.04], [5.68, 2.73, 9.04], [2.5, 2.91, 9.11], [0.36, 0.06, 9.11], [4.09, 1.23, 10.83], [4.48, 4.09, 10.83], [2.86, 2.86, 11.12], [5.72, 0.0, 11.12], [1.62, 4.47, 11.4], [1.24, 1.62, 11.4], [2.83, 0.15, 13.14], [0.03, 3.01, 13.14], [3.24, 2.79, 13.14], [5.34, 5.65, 13.14], [1.24, 1.62, 14.87], [1.62, 4.47, 14.87], [0.0, 0.0, 15.16], [2.86, 2.86, 15.16], [4.48, 4.1, 15.44], [4.1, 1.24, 15.44], [2.89, 5.57, 17.18], [5.69, 2.71, 17.18], [2.48, 2.93, 17.18], [0.38, 0.07, 17.18], [4.1, 1.24, 18.91], [4.48, 4.1, 18.91], [2.86, 2.86, 19.2], [0.0, 0.0, 19.2], [1.62, 4.47, 19.48], [1.24, 1.62, 19.48], [2.83, 0.14, 21.22], [0.02, 3.01, 21.21], [3.23, 2.82, 21.21], [5.36, 5.62, 21.21], [1.24, 1.63, 22.96], [1.63, 4.5, 23.06], [5.71, 0.01, 23.23], [2.87, 2.87, 23.23], [4.49, 4.1, 23.51], [4.09, 1.23, 23.42], [2.82, 5.69, 25.22], [0.01, 2.76, 25.23], [2.62, 2.76, 25.25], [0.28, 0.09, 25.25], [1.21, 7.34, 6.86], [1.65, 10.2, 6.87], [0.05, 5.7, 7.11], [2.81, 8.55, 7.11], [4.41, 9.88, 7.31], [4.17, 7.02, 7.31], [2.9, 11.3, 9.04], [5.68, 8.45, 9.04], [2.5, 8.63, 9.11], [0.36, 5.78, 9.11], [4.09, 6.95, 10.83], [4.48, 9.81, 10.83], [2.86, 8.58, 11.12], [5.72, 5.72, 11.12], [1.62, 10.19, 11.4], [1.24, 7.33, 11.4], [2.83, 5.87, 13.14], [0.03, 8.73, 13.14], [3.24, 8.51, 13.14], [5.34, 11.37, 13.14], [1.24, 7.33, 14.87], [1.62, 10.19, 14.87], [0.0, 5.72, 15.16], [2.86, 8.58, 15.16], [4.48, 9.82, 15.44], [4.1, 6.96, 15.44], [2.89, 11.29, 17.18], [5.69, 8.43, 17.18], [2.48, 8.65, 17.18], [0.38, 5.79, 17.18], [4.1, 6.96, 18.91], [4.48, 9.82, 18.91], [2.86, 8.58, 19.2], [0.0, 5.72, 19.2], [1.62, 10.19, 19.48], [1.24, 7.33, 19.48], [2.83, 5.87, 21.22], [0.02, 8.73, 21.21], [3.22, 8.54, 21.21], [5.36, 11.34, 21.21], [1.22, 7.35, 22.95], [1.64, 10.21, 23.05], [5.7, 5.74, 23.23], [2.87, 8.58, 23.23], [4.48, 9.81, 23.5], [4.07, 6.93, 23.42], [2.83, 11.44, 25.22], [5.72, 8.54, 25.27], [2.61, 8.43, 25.26], [0.25, 5.86, 25.26], [5.43, 8.33, 50.39], [3.48, 0.05, 50.74], [2.57, 5.9, 50.39], [0.62, 2.74, 50.74], [5.57, 0.71, 50.22], [3.08, 8.08, 50.38], [2.71, 2.07, 50.22], [0.23, 6.15, 50.38], [3.94, 10.35, 48.79], [1.08, 3.88, 48.79], [3.97, 4.52, 48.53], [1.11, 9.7, 48.53], [2.88, 2.8, 48.25], [5.68, 5.62, 48.38], [2.82, 8.6, 48.38], [0.02, 11.42, 48.25], [4.3, 1.48, 47.71], [4.74, 7.51, 48.26], [1.88, 6.72, 48.26], [1.44, 1.3, 47.71], [5.62, 8.49, 46.22], [3.02, 11.42, 46.21], [2.76, 5.74, 46.22], [0.17, 2.81, 46.21], [5.46, 10.93, 46.19], [3.14, 8.78, 46.28], [2.6, 3.29, 46.19], [0.28, 5.45, 46.28], [4.53, 7.28, 44.4], [4.1, 1.23, 44.4], [1.24, 1.56, 44.41], [1.68, 6.94, 44.4], [0.02, 5.69, 44.12], [2.9, 2.82, 44.12], [0.04, 11.41, 44.12], [2.87, 8.54, 44.12], [4.31, 4.26, 43.96], [1.44, 9.96, 43.95], [4.3, 9.98, 43.68], [1.45, 4.25, 43.68], [5.55, 8.59, 42.03], [3.08, 11.36, 42.03], [2.69, 5.64, 42.03], [0.22, 2.86, 42.02], [5.64, 0.33, 42.03], [2.98, 8.17, 42.03], [2.79, 2.46, 42.03], [0.13, 6.05, 42.03], [4.31, 9.98, 40.38], [1.46, 4.25, 40.38], [4.32, 4.25, 40.11], [1.45, 9.96, 40.1], [2.9, 2.82, 39.93], [0.02, 5.69, 39.94], [2.87, 8.54, 39.94], [0.04, 11.41, 39.94], [4.09, 1.22, 39.65], [4.53, 7.28, 39.65], [1.68, 6.94, 39.66], [1.23, 1.56, 39.66], [5.59, 8.52, 37.83], [3.04, 11.42, 37.83], [2.73, 5.71, 37.83], [0.18, 2.8, 37.83], [5.46, 11.04, 37.83], [3.16, 8.9, 37.83], [2.6, 3.18, 37.83], [0.31, 5.32, 37.83], [4.53, 7.28, 36.01], [4.1, 1.23, 36.01], [1.24, 1.56, 36.01], [1.68, 6.94, 36.01], [0.02, 5.69, 35.72], [2.9, 2.82, 35.72], [0.04, 11.41, 35.73], [2.87, 8.54, 35.72], [4.31, 4.26, 35.56], [1.44, 9.96, 35.56], [4.3, 9.98, 35.29], [1.45, 4.25, 35.28], [5.55, 8.59, 33.63], [3.08, 11.36, 33.63], [2.69, 5.64, 33.63], [0.22, 2.86, 33.63], [5.64, 0.33, 33.63], [2.98, 8.17, 33.63], [2.79, 2.46, 33.63], [0.13, 6.05, 33.63], [4.31, 9.98, 31.98], [1.46, 4.25, 31.98], [4.34, 4.22, 31.67], [1.47, 10.01, 31.56], [2.88, 2.81, 31.54], [0.01, 5.7, 31.55], [2.88, 8.52, 31.56], [0.01, 11.44, 31.54], [4.03, 1.17, 31.3], [4.52, 7.28, 31.31], [1.67, 6.94, 31.27], [1.2, 1.59, 31.26], [5.62, 8.58, 29.39], [2.95, 11.34, 29.48], [2.76, 5.69, 29.42], [0.18, 2.9, 29.34], [5.42, 11.09, 29.42], [3.16, 8.84, 29.42], [2.64, 3.15, 29.42], [0.24, 5.36, 29.44], [4.63, 7.42, 27.35], [4.52, 1.65, 27.23], [1.7, 1.1, 27.52], [1.81, 6.76, 27.5], [0.01, 5.67, 27.33], [2.85, 2.84, 27.33], [0.0, 11.39, 27.34], [2.86, 8.57, 27.33], [4.0, 4.55, 27.13], [1.11, 9.64, 27.34], [4.03, 10.22, 26.99], [1.06, 3.89, 27.21]], "largest_force_eV_per_A": 0.049}, "notes_on_the_results": {"warnings": ["In the slab of PbZrO₃, the elements' potentials have shifted from the bulk's by amounts that differ by 0.32 eV, and their mean places its edges."]}, "run_times": ["structure search with the learned potential PET-MAD and D3 (220 atoms): 1,362 s on 16 vCPUs (AMD EPYC).", "r²SCAN+rVV10 potentials and edges of a bulk crystal in our DFT code, 2 runs (20 to 40 atoms): 15 to 16 s each on 16 vCPUs (AMD EPYC, Intel Xeon).", "HSE06 band edges of a bulk crystal in our DFT code, 2 runs (20 to 40 atoms): 12 to 50 s each on 60 vCPUs (AMD EPYC).", "r²SCAN+rVV10 relaxation of a slab in our DFT code, 7 runs (100 to 220 atoms): 77 to 1,648 s each on 16 vCPUs (AMD EPYC, Intel Xeon).", "r²SCAN+rVV10 single point of a slab in our DFT code, 7 runs (100 to 220 atoms): 49 to 364 s each on 16 vCPUs (AMD EPYC, Intel Xeon)."]}